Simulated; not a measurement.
{"reaction": "Ti(CH3)Cl3 + CH3 → Ti(CH3)Cl2 + CH3Cl", "what": "Abstraction in the gas: CH3 takes Cl from Ti.", "about": "One reaction of two uncharged molecules in the gas. The first is a precursor for atomic layer or chemical vapour deposition, a fragment of one or the product of its earlier exchanges, and the other a co-reactant, etchant, by-product or radical that it may meet. Such reactions run where doses overlap, and are only analogues of those on a surface. The reaction was listed by rule, so the same pair may react faster in another way, and its molecules may never have been made. Each is taken as a monomer, though some, such as BH3 and many of Al's, dimerise. Formulas show which atoms are joined, and no multiple bonds.", "method": {"program": "PySCF 2.15.1, in Gaussian basis sets with density fitting. Elements beyond Kr have scalar-relativistic core potentials, and lighter ones no relativity.", "search": "The learned potential OrbMol-v2 searched each molecule's shapes, conformers and spins. It sought the path from random guesses with the bonds half made, and by drawing the free molecules together, and followed each saddle down on both sides. Isomers of one complex are taken to interconvert freely.", "structures": "The lowest few forms of each molecule and the lowest path's saddles were relaxed in ωB97X-D3(BJ), in def2-TZVP with def2-SVP on C and H. So were that path's intermediates, and the reactants' complex and the deepest one where the potential binds them by over 34 kJ/mol, in one whole spin. That functional also gave the harmonic vibrations (by finite differences), the dipoles, the Mayer bond orders and the Hirshfeld charges, whose free atoms are spherical, spin-restricted Hartree–Fock ones.", "energies": "Single points on those structures in def2-TZVPD, with no counterpoise correction. ωB97M-V is the main method, and each molecule has the spin that is lowest in it. Open shells are unrestricted, and so is a singlet saddle, pair's complex or molecule with a partly filled d shell, where ωB97X-D3(BJ) finds that lower. Those states were tested for stability only in that functional, from which the others start. The d⁰ molecules of Cr, Ru and Os were tested too, unless a doubt says otherwise, but are taken as open shells only where all four functionals prefer that by 8 kJ/mol or more, since exact exchange favours it. Other singlet molecules are restricted and untested. r²SCAN has no exact exchange, and usually puts barriers too low. Spin–orbit coupling is left out, but for the levels of free O, OH and halogen atoms, which are from separate first-order PBE0 runs in our DFT code.", "CCSD(T)": "On restricted Hartree–Fock orbitals with a frozen core, in def2-TZVPP, plus MP2's change on going to def2-QZVPP. It isn't extrapolated to a complete basis. Transition metals' outer s and p shells, and the d shells of Ga to Br and In to I, are correlated in these valence bases with no counterpoise correction, which overbinds their saddles and complexes (by up to 26 kJ/mol, or 39%, in a few tests in MP2).", "thermal_terms": "Ideal gases at 1 bar, of rigid rotors with unscaled harmonic vibrations, each in one conformer. The entropy of modes under about 100 cm⁻¹ is damped by Grimme's formula. All the methods share these terms.", "rates": "Transition-state theory from the free reactants over each saddle, with Eckart's tunnelling. That is in series with their meeting, as hard spheres 5 Å across, and with the products' parting, by detailed balance with such a meeting (or for a single product, with its falling apart at kT/h). They're forward rates, in the limit of high pressure, with any complex in a steady state. An error of 10 kJ/mol changes one eightfold at 300 °C. The shared entropies' error can be tenfold too, and isn't in the spread."}, "known_errors": ["Against measurements on small molecules, ωB97M-V missed three of our five marks. Its reaction enthalpies are off by 7 kJ/mol on average (8%) in 27 cases with no transition metal, which passed, and by 20 (24%) in 14 with one, which missed. Its 16 rates of abstraction are off threefold on average, which passed. Its 12 other rates are off twentyfold, and their changes between like cases by 106%, which missed. The worst are its only two of transition metals: Ti(NMe2)4 with NH3 is ten million times too slow, for no known reason, and Fe(CO)4 with H2, which changes spin, 20,000 times too fast. Its 20 activation energies are off by 7 kJ/mol (42%), which missed. In that order CCSD(T), which lacks that Ti case, is off by 6%, 16%, elevenfold, eightfold and 21%. Four more cases have no calculated rate. Nearly all the rates are of silanes and germanes, and none is of Mo, W, Ru, Rh or Ir, nor of an exchange between centres, a silylation, an addition to an oxo or a transfer of O.", "In 47 random cases with a rate, most of them small, a separate search from other random starts gave one over ten times higher in 1 (2%), by 300,000 times, and over ten times lower in 2.", "DFT refines only the potential's lowest saddle for a stage, unless that fails. "], "molecules": {"Ti(CH3)Cl3": {"spin": "singlet", "reacting_bonds": ["Ti–Cl 2.17 Å, order 1.15"], "dipole_D": 1.74, "symmetry_number": 3}, "CH3": {"spin": "doublet", "dipole_D": 0.0, "symmetry_number": 6}, "Ti(CH3)Cl2": {"spin": "doublet", "dipole_D": 1.8, "symmetry_number": 2}, "CH3Cl": {"spin": "singlet", "reacting_bonds": ["C–Cl 1.77 Å, order 0.97"], "charges_e": ["C -0.08"], "dipole_D": 1.95, "symmetry_number": 3}}, "reaction_enthalpy_at_298_K_kJ_mol": {"ωB97M-V": 33.5, "PW6B95-D3(BJ)": 45.1, "PBE0-D3(BJ)": 51.5, "r²SCAN-D4": 98.6, "CCSD(T)": 66.2, "range": "65.1 kJ/mol, 110% of their mean size", "signs": "agree"}, "of_which_zero_point_kJ_mol": 13.9, "reaction_entropy_at_298_K_J_mol_K": 28.2, "ωB97M-V_reaction_free_energy_at_1_bar_kJ_mol": {"100 °C": 23.6, "200 °C": 22.0, "300 °C": 20.8, "400 °C": 19.9}, "paths": [{"whole_spin": "doublet", "tries": 264, "path": "The lowest found. A lower one may exist.", "stages": [{"saddle_between": "the reactants' complex and the products' complex, by descents in DFT", "imaginary_mode_cm-1": "767i", "enthalpy_over_the_free_reactants_at_298_K_kJ_mol": {"ωB97M-V": 64.0, "PW6B95-D3(BJ)": 47.0, "PBE0-D3(BJ)": 46.1, "r²SCAN-D4": 45.0, "CCSD(T)": 66.9, "range": "21.9 kJ/mol, 41% of their mean size", "signs": "agree"}, "of_which_zero_point_kJ_mol": 9.7, "entropy_at_298_K_J_mol_K": -114.7, "parting": ["Ti–Cl 2.20 Å, order 0.98"], "forming": ["C–Cl 2.27 Å, order 0.37"], "other_bonds_between_the_two": ["Ti–C 3.81 Å, order 0.19"], "charge_on_the_first_reactants_atoms_e": -0.1, "spin_on_them": 0.45, "structure_Å": "Ti 0.00 0.00 0.00; C 0.15 0.26 -2.01; H -0.84 0.51 -2.45; H 0.55 -0.66 -2.46; H 0.85 1.10 -2.18; Cl -0.84 1.88 0.80; Cl -1.61 -1.48 0.28; Cl 1.95 -0.65 0.77; C -3.26 -0.94 1.74; H -4.12 -1.36 1.22; H -2.91 -1.47 2.63; H -3.16 0.15 1.73"}], "lowest_complexes_found": [{"what": "the products' complex", "enthalpy_over_the_free_reactants_at_298_K_kJ_mol": {"ωB97M-V": -17.9, "PW6B95-D3(BJ)": -4.2, "PBE0-D3(BJ)": 0.0, "r²SCAN-D4": 50.7, "range": "68.6 kJ/mol, 377% of their mean size", "signs": "differ"}, "entropy_at_298_K_J_mol_K": -115.4, "parting": ["Ti–Cl 2.48 Å, order 0.42"], "forming": ["C–Cl 1.79 Å, order 0.90"], "charge_on_the_first_reactants_atoms_e": -0.19, "spin_on_them": 0.99}, {"what": "the reactants' complex", "enthalpy_over_the_free_reactants_at_298_K_kJ_mol": {"ωB97M-V": -8.5, "PW6B95-D3(BJ)": -11.8, "PBE0-D3(BJ)": -9.7, "r²SCAN-D4": -7.4, "range": "4.4 kJ/mol, 47% of their mean size", "signs": "agree"}, "entropy_at_298_K_J_mol_K": -129.8, "parting": ["Ti–Cl 2.19 Å, order 1.13"], "forming": ["C–Cl 3.31 Å, order 0.00"], "other_bonds_between_the_two": ["Ti–C 2.84 Å, order 0.22"], "charge_on_the_first_reactants_atoms_e": -0.09, "spin_on_them": 0.15}]}], "rates": {"°C": [100, 200, 300, 400], "log10_rate_constant_cm3_per_molecule_and_s": {"ωB97M-V": [-21.3, -19.4, -18.2, -17.3], "PW6B95-D3(BJ)": [-19.1, -17.6, -16.7, -16.0], "PBE0-D3(BJ)": [-19.0, -17.6, -16.6, -16.0], "r²SCAN-D4": [-21.8, -19.0, -17.3, -16.2], "CCSD(T)": [-22.0, -19.9, -18.6, -17.6], "range": [3.0, 2.3, 2.0, 1.6]}, "ωB97M-V_log10_chance_per_collision": [-12.1, -10.3, -9.1, -8.2], "ωB97M-V_limited_at_300_°C_by": "a saddle", "ωB97M-V_tunnelling_factor_at_the_highest_saddle": [1.5, 1.3, 1.2, 1.1]}, "run_times": ["search over shapes, conformers and spins, with the learned potential OrbMol-v2, 4 runs (4 to 8 atoms): 13 to 20 s each on 4 vCPUs (AMD EPYC, Intel Xeon).", "ωB97X-D3(BJ) relaxations and vibrations, and single points in four functionals, in PySCF (8 atoms): 237 s on 8 vCPUs (AMD EPYC).", "ωB97X-D3(BJ) relaxations and vibrations, and single points in four functionals, in PySCF, 2 runs (4 to 5 atoms): 17 to 38 s each on 4 vCPUs (AMD EPYC).", "ωB97X-D3(BJ) relaxations and vibrations, and single points in four functionals, in PySCF (7 atoms): 207 s on 16 vCPUs (Intel Xeon).", "search for a reaction's path, with the learned potential OrbMol-v2, 2 runs (12 atoms): 298 to 614 s each on 16 vCPUs (AMD EPYC).", "ωB97X-D3(BJ) saddle search and vibrations, and single points in four functionals, in PySCF (12 atoms): 2,554 s on 8 vCPUs (AMD EPYC).", "ωB97X-D3(BJ) relaxation of a complex, its vibrations, and single points in four functionals, in PySCF, 2 runs (12 atoms): 1,133 to 2,507 s each on 8 vCPUs (AMD EPYC, Intel Xeon).", "CCSD(T) in a triple-zeta basis, and MP2 in that and a quadruple-zeta one, in PySCF (12 atoms): 8,855 s on 32 vCPUs (AMD EPYC).", "CCSD(T) in a triple-zeta basis, and MP2 in that and a quadruple-zeta one, in PySCF, 2 runs (7 to 8 atoms): 796 to 1,877 s each on 8 vCPUs (AMD EPYC).", "CCSD(T) in a triple-zeta basis, and MP2 in that and a quadruple-zeta one, in PySCF, 2 runs (4 to 5 atoms): 11 to 18 s each on 4 vCPUs (AMD EPYC)."]}